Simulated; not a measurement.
{"formula": "ScGaS3", "space_group": "Pnma", "property": "orbital make-up of the electronic states", "method": {"name": "r²SCAN, with Löwdin's projections of the states", "program": "our DFT code", "known_error": "In our tests on 61 crystals, our DFT code and VASP agreed within 0.05 eV on a centre and 1 point on a share nine times in ten, but another choice of orbitals often changes a share by 10 to 60% of itself, and typically moves a centre by 0.1 eV, or by 0.3 for an early metal's d and 0.7 for a metal's p."}, "notes": ["Our DFT code projects the states on free atoms' orbitals, made orthogonal by Löwdin's method, and our own script averages over energy, so counts and shares are approximate.", "A shell's centre is the mean energy of the middle 80% of its filled states, over all its element's atoms, and its marks are the means around their 10% and 90% points. Its count includes its share of the bonds, so a formally empty shell has one too.", "Energies are from the valence-band top, and states are counted down to −17 eV. A shell may have gaps between its marks, so its centre is a mean and needn't be a level. Weight in a distant band can pull a mark far out, and the centre too.", "The shares of the highest filled and the lowest empty state are means over any states that are degenerate with them. Those within 0.3 eV can differ, since a flatter band nearby can outweigh that state.", "The rest of the states lies in shells that aren't named, such as most elements' outer s, or in no orbital, as between the atoms. Most metals' empty p shells aren't projected on, so their neighbours' counts and shares take in part of that weight.", "The d shell of Sc is wide enough to take in part of the neighbours' states, so its weight in the filled states can be too high.", "The remaining notes are on the crystal's structure and ground state.", "The gap in r²SCAN is typically 20 to 30% too narrow, by our tests."], "values": {"filled_shells": {"Sc 3d": {"electrons_per_atom": 1.6, "centre_eV": null, "lower_mark_eV": null, "upper_mark_eV": -1.0}, "Ga 4s": {"electrons_per_atom": 0.9, "centre_eV": -7.45, "lower_mark_eV": -13.0, "upper_mark_eV": -4.5}, "Ga 4p": {"electrons_per_atom": 1.7, "centre_eV": null, "lower_mark_eV": null, "upper_mark_eV": -1.9}, "S 3p": {"electrons_per_atom": 4.7, "centre_eV": -1.99, "lower_mark_eV": -4.3, "upper_mark_eV": -0.6}}, "shares_within_0.3_eV_of_the_valence_band_top_percent": {"S 3p": 95, "Sc 3d": 2, "the rest": 2}, "shares_within_0.3_eV_of_the_conduction_band_bottom_percent": {"Sc 3d": 71, "Ga 4s": 9, "S 3p": 9, "Ga 4p": 4, "the rest": 7}, "shares_of_the_highest_filled_state_percent": {"S 3p": 98, "the rest": 2}, "shares_of_the_lowest_empty_state_percent": {"Sc 3d": 71, "Ga 4s": 11, "S 3p": 5, "Ga 4p": 5, "the rest": 7}}, "structure": {"cell": {"a": 10.079, "b": 3.709, "c": 12.347}, "sites": [["Sc", "4c", 0.103, 0.25, 0.1149], ["Ga", "4c", 0.2689, 0.25, 0.7997], ["S", "4c", 0.0817, 0.25, 0.9017], ["S", "4c", 0.0995, 0.25, 0.3269], ["S", "4c", 0.2278, 0.25, 0.6181]], "relaxed_in": "r²SCAN", "starting_structure": "a guess, made by putting other elements into another crystal's structure, and relaxing or resizing it with learned potentials"}, "ground_state": {"method": "r²SCAN", "program": "our DFT code", "energy_above_hull_meV_per_atom": 3, "magnetic_order": "none"}, "notes_on_the_results": {"notes": ["Part of Sc 3d lies far down, among the s bands, which pull its lower mark down to −9.2 eV, and can pull its centre too, which comes out at −2.52 eV, so neither is given as a value.", "Part of Ga 4p lies far down, among the s bands, which pull its lower mark down to −12.2 eV, and can pull its centre too, which comes out at −5.92 eV, so neither is given as a value."]}, "run_times": {"this_property": ["Our DFT code, r²SCAN single point with density of states (20 atoms, 63 k-points, 450-point k-mesh for the density of states): 32 s on 16 vCPUs (AMD EPYC)."]}}